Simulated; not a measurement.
{"material": "P-3m1 Ta₂C(01-11) on P4₂/mnm ZnF₂(101)", "family": "metals on semiconductors and insulators", "design": {"substrate": "ZnF2", "film": "Ta2C", "fit": 1}, "method": "One abrupt interface between two stoichiometric slabs in vacuum, at 0 K, with the film strained to the substrate. Each crystal was relaxed beforehand in r²SCAN+rVV10 in VASP. The learned potential PET-MAD ranked its faces and endings, and with D3 chose the arrangement, and but for a ferromagnet set the film's thinning and inner displacements and each slab's far face, which DFT holds as they are. r²SCAN+rVV10 in our DFT code (PAW, 480 eV, dipole correction) relaxed up to 6 Å on each side of the interface, and the same atoms of each slab alone, for up to three pairs of endings. The values are those of the pair with the highest work of separation less what its two cuts cost in the potential. Band edges are those of the unstrained bulk crystals in HSE06, plus any spin–orbit shift from r²SCAN in VASP, lined up by the atoms' potentials in each slab's middle, and followed to the interface along any field there.", "check_against_measurements": {"summary": "The barriers were compared with published measurements on 249 pairs, whatever face was measured and with a pair's two barriers related by its measured gap, and were 0.45 eV off for electrons and 0.53 for holes (root mean square), with the largest misses on wide gaps. Their differences between two substrates under one metal beat predicting none, though for electrons only narrowly without the gaps of over 5 eV, but those between two metals on one substrate didn't: they were 0.44 eV off against 0.38, though 70% of those measured at 0.2 eV or more had the right sign. The works were compared with those of 62 pairs, mostly from liquid drops on ceramics or glass and then raised by 28% (the median by which the solid metals' calculated surface energies exceed their liquids' measured surface tensions), and were 0.76 J/m² too high on average, most of all on nitrides, SiC and diamond, and their differences were worse than predicting none (1.04 against 0.54 J/m²). The dipole is unchecked. Where two metals' barriers were calculated to differ by 0.65 eV or more, the measured difference was typically a third of that, so a ranking of metals is the calculation's, and may not hold in real contacts. The 25 electron barriers that were calculated at 0.6 eV or less, with 1.5 eV or more for holes, were 0.5 eV too low on average. About a fifth of the library was added after this comparison: most of its magnets, ordered alloys and semimetals, every crystal of over 24 atoms, and those with Pr, Nd or a noble gas. Eleven electron barriers with those metals, seven of them Cr's, were then 0.77 eV off, or 0.43 without Cr on BN, which was 2.2 eV too low. Three more were stopped unfinished.", "properties": {"electron barrier": {"bar": "missed, with an error in a change of substrate of 0.63 eV, against a bar of 0.40 and 1.31 for predicting no change", "least_change_taken_as_resolved": "0.65 eV"}, "hole barrier": {"bar": "missed, with an error in a change of substrate of 0.80 eV, against a bar of 0.40 and 1.71 for predicting no change", "least_change_taken_as_resolved": "0.8 eV"}}, "failed": {"a barrier's change between two metals on one substrate": "an error of 0.44 eV, against a bar of 0.40 and 0.38 for predicting no change", "work of separation": "an error in a change of 1.04 J/m², against a bar of 0.45 and 0.54 for predicting no change"}}, "warnings": ["Nothing tests whether the two crystals would react, or whether this interface could be grown. Other faces, endings or oxygen contents can give very different values."], "caution": "Some of these results are doubtful; see the notes after them.", "substrate": {"formula": "ZnF2", "space_group": "P4_2/mnm", "lattice_lengths_A": [4.683, 4.683, 3.132], "face": "(101)", "cells_in_the_ending": 1, "outer_planes_before_relaxing": "F₂, Zn₂ at 0.8 Å, F₂ at 1.6 Å, F₂ at 2.6 Å", "hse06_gap_eV": 6.15, "spin_orbit_coupling_included": true, "bare_ionisation_energy_eV": 9.84, "bare_electron_affinity_eV": 3.69}, "film": {"formula": "Ta2C", "space_group": "P-3m1", "lattice_lengths_A": [3.103, 3.103, 4.935], "face": "(01-11)", "cells_in_the_ending": 1, "outer_planes_before_relaxing": "TaC, Ta at 0.4 Å, TaC at 2.5 Å, Ta at 2.7 Å", "bare_work_function_eV": 4.58}, "fit": "3 cells of Ta₂C(01-11) on 2 of ZnF₂(101), with [10-1-1] along [1-1-1], in 52.8 Å² and 129 atoms; the film is strained by +0.6% and +0.3% in the plane and −0.1% along its normal", "values": {"electron_barrier_eV": 1.78, "hole_barrier_eV": 4.37, "work_of_separation_J_per_m2": 1.55, "shortest_distance_across_A": 2.02, "interface_dipole_eV": -0.88}, "standard_errors": {}, "definitions": {"electron_barrier_eV": "The substrate's conduction edge less the Fermi level.", "hole_barrier_eV": "The Fermi level less the substrate's valence edge.", "work_of_separation_J_per_m2": "The energy to part the interface into two relaxed slabs, with the film still strained.", "shortest_distance_across_A": "The shortest distance between an atom of the substrate and one of the film.", "interface_dipole_eV": "How far joining raises the film's levels against the substrate's, from where a common vacuum level puts them."}, "search": ["the learned potential PET-MAD, with D3's dispersion, relaxed 32 placings, and has a work of separation of 1.84 J/m² for this one", "ZnF₂ ends, before relaxing and in one cell of its face, in F₂, Zn₂ at 0.8 Å, F₂ at 1.6 Å, F₂ at 2.6 Å", "Ta₂C ends, before relaxing and in one cell of its face, in TaC, Ta at 0.4 Å, TaC at 2.5 Å, Ta at 2.7 Å"], "other_endings": [], "bonding": "shortest distance across 2.02 Å (Ta–F, the film's atom first); contacts within 1.17 times their covalent radii and 0.7 Å of both atoms' shortest: Ta–F 7.6 per nm² at 2.02–2.21 Å, Ta–Zn 3.8 per nm² at 2.74–2.86 Å", "structure": {"cell_A": [[4.683, 5.634, 0.0], [-4.683, 5.634, 0.0], [0.0, 0.0, 43.2]], "symbols": "F F Zn Zn F F F F Zn Zn F F F F Zn Zn F F F F Zn Zn F F F F Zn Zn F F F F Zn Zn F F F F Zn Zn F F F F Zn Zn F F F F Zn Zn F F F F Zn Zn F F F F Zn Zn F F F F Zn Zn F F F F Zn Zn F F F F Zn Zn F F Ta C Ta Ta C Ta Ta C Ta Ta C Ta Ta C Ta Ta C Ta Ta C Ta Ta C Ta Ta C Ta Ta C Ta Ta C Ta Ta C Ta Ta C Ta Ta C Ta Ta C Ta", "substrate_atoms": 84, "positions_from_the_learned_potential_A": [[1.4, 3.61, 7.23], [-3.74, 6.43, 7.23], [0.14, 4.87, 8.02], [-2.49, 7.69, 8.02], [-1.41, 6.0, 8.69], [-0.93, 8.82, 8.69], [1.42, 1.88, 9.86], [0.92, 4.7, 9.86], [-0.04, 3.05, 10.56], [-2.31, 5.87, 10.55], [3.26, 4.24, 11.35], [-0.92, 7.05, 11.35], [-3.26, 5.79, 12.38], [0.92, 2.97, 12.38], [-0.0, 1.33, 13.17], [2.34, 4.15, 13.17], [-1.42, 8.14, 13.96], [3.76, 5.33, 13.96], [1.42, 4.04, 14.98], [0.92, 1.23, 14.98], [0.0, 5.22, 15.77], [-2.34, 8.04, 15.77], [-1.42, 6.4, 16.56], [-0.92, 9.22, 16.56], [1.42, 2.3, 17.59], [0.92, 5.12, 17.59], [0.0, 3.48, 18.38], [-2.34, 6.3, 18.38], [3.26, 4.66, 19.16], [-0.92, 7.48, 19.16], [-3.32, 6.19, 20.18], [0.95, 3.34, 20.27], [-0.03, 1.65, 20.97], [2.35, 4.59, 20.98], [-1.38, 8.62, 21.76], [-1.13, 5.84, 21.82], [1.36, 4.34, 23.05], [0.98, 1.56, 23.03], [-3.8, 5.61, 24.2], [-2.19, 8.35, 23.5], [-1.12, 6.94, 24.47], [-0.94, 9.74, 24.29], [1.4, 9.25, 7.23], [0.94, 6.43, 7.23], [0.14, 10.5, 8.02], [2.2, 7.69, 8.02], [3.27, 6.0, 8.69], [-0.93, 3.18, 8.69], [1.42, 7.52, 9.86], [-3.77, 4.7, 9.86], [-0.04, 8.69, 10.56], [2.38, 5.87, 10.55], [-1.42, 4.24, 11.35], [-0.92, 1.42, 11.35], [1.42, 5.79, 12.38], [0.92, 8.6, 12.38], [0.0, 6.96, 13.17], [-2.34, 4.15, 13.17], [-1.42, 2.51, 13.96], [-0.92, 5.33, 13.96], [-3.26, 4.04, 14.98], [0.92, 6.86, 14.98], [-0.0, 10.86, 15.77], [2.34, 8.04, 15.77], [3.26, 6.4, 16.56], [-0.92, 3.59, 16.56], [1.42, 7.94, 17.59], [-3.76, 5.12, 17.59], [0.0, 9.12, 18.38], [2.34, 6.3, 18.38], [-1.42, 4.66, 19.16], [-0.92, 1.84, 19.16], [1.36, 6.15, 20.19], [0.94, 8.94, 20.25], [-0.09, 7.25, 20.95], [-2.36, 4.59, 20.93], [-1.27, 3.04, 21.71], [3.57, 5.89, 21.83], [-3.43, 4.36, 22.75], [0.89, 7.17, 22.83], [0.79, 5.79, 24.23], [2.35, 8.35, 23.25], [2.87, 6.9, 24.49], [-1.53, 4.16, 24.38], [0.95, 7.24, 35.93], [0.95, 3.06, 35.97], [2.51, 4.55, 35.67], [0.95, 2.91, 33.67], [2.51, 4.43, 33.56], [0.95, 5.97, 33.38], [2.51, 4.2, 31.38], [0.95, 5.73, 31.19], [2.51, 7.26, 31.0], [0.95, 5.52, 29.01], [2.5, 7.03, 28.81], [-2.15, 8.57, 28.7], [2.5, 6.88, 26.59], [-0.59, 2.73, 26.53], [0.94, 4.18, 26.5], [-0.61, 1.61, 35.93], [-0.61, 8.7, 35.97], [-3.74, 4.55, 35.67], [-0.61, 8.54, 33.67], [0.95, 10.07, 33.56], [4.07, 5.97, 33.38], [0.95, 9.83, 31.38], [4.07, 5.73, 31.19], [0.95, 1.62, 31.0], [4.05, 5.5, 29.0], [0.95, 1.4, 28.84], [0.94, 8.55, 28.66], [0.94, 1.24, 26.74], [-2.21, 8.38, 26.48], [-0.6, 9.82, 26.29], [-2.17, 7.24, 35.93], [-2.17, 3.06, 35.97], [-0.61, 4.55, 35.67], [-2.17, 2.91, 33.67], [-0.61, 4.43, 33.56], [-2.18, 5.97, 33.38], [-0.61, 4.2, 31.38], [-2.17, 5.73, 31.19], [-0.61, 7.26, 31.0], [-2.16, 5.5, 29.0], [-0.61, 7.03, 28.8], [-0.64, 2.93, 28.72], [-0.61, 6.89, 26.58], [0.96, 8.39, 26.39], [-2.17, 4.19, 26.31]], "relaxed_positions_A": [[1.4, 3.61, 7.23], [-3.74, 6.43, 7.23], [0.14, 4.87, 8.02], [-2.49, 7.69, 8.02], [-1.41, 6.0, 8.69], [-0.93, 8.82, 8.69], [1.42, 1.88, 9.86], [0.92, 4.7, 9.86], [-0.04, 3.05, 10.56], [-2.31, 5.87, 10.55], [3.26, 4.24, 11.35], [-0.92, 7.05, 11.35], [-3.26, 5.79, 12.38], [0.92, 2.97, 12.38], [0.0, 1.33, 13.17], [2.34, 4.15, 13.17], [-1.42, 8.14, 13.96], [3.76, 5.33, 13.96], [1.42, 4.04, 14.98], [0.92, 1.23, 14.98], [0.0, 5.22, 15.77], [-2.34, 8.04, 15.77], [-1.42, 6.4, 16.56], [-0.92, 9.22, 16.56], [1.42, 2.3, 17.59], [0.92, 5.12, 17.59], [0.0, 3.48, 18.38], [-2.34, 6.3, 18.38], [3.26, 4.66, 19.16], [-0.92, 7.48, 19.16], [-3.34, 6.19, 20.14], [0.96, 3.35, 20.24], [-0.01, 1.68, 20.99], [2.34, 4.61, 21.02], [-1.39, 8.61, 21.73], [-1.14, 5.83, 21.77], [1.39, 4.35, 23.02], [1.0, 1.57, 22.96], [-3.84, 5.63, 24.18], [-2.17, 8.35, 23.51], [-1.08, 6.96, 24.43], [-0.88, 9.75, 24.23], [1.4, 9.25, 7.23], [0.94, 6.43, 7.23], [0.14, 10.5, 8.02], [2.2, 7.69, 8.02], [3.27, 6.0, 8.69], [-0.93, 3.18, 8.69], [1.42, 7.52, 9.86], [-3.77, 4.7, 9.86], [-0.04, 8.69, 10.56], [2.38, 5.87, 10.55], [-1.42, 4.24, 11.35], [-0.92, 1.42, 11.35], [1.42, 5.79, 12.38], [0.92, 8.6, 12.38], [0.0, 6.96, 13.17], [-2.34, 4.15, 13.17], [-1.42, 2.51, 13.96], [-0.92, 5.33, 13.96], [-3.26, 4.04, 14.98], [0.92, 6.86, 14.98], [0.0, 10.86, 15.77], [2.34, 8.04, 15.77], [3.26, 6.4, 16.56], [-0.92, 3.59, 16.56], [1.42, 7.94, 17.59], [-3.76, 5.12, 17.59], [0.0, 9.12, 18.38], [2.34, 6.3, 18.38], [-1.42, 4.66, 19.16], [-0.92, 1.84, 19.16], [1.35, 6.14, 20.16], [0.94, 8.93, 20.2], [-0.09, 7.26, 20.96], [-2.39, 4.6, 20.93], [-1.29, 3.04, 21.68], [3.58, 5.91, 21.8], [-3.46, 4.37, 22.68], [0.91, 7.13, 22.77], [0.82, 5.77, 24.3], [2.31, 8.35, 23.21], [2.85, 6.92, 24.45], [-1.58, 4.17, 24.29], [0.98, 7.3, 35.9], [0.97, 3.12, 35.94], [2.53, 4.61, 35.64], [0.97, 2.97, 33.64], [2.53, 4.49, 33.53], [0.97, 6.02, 33.35], [2.53, 4.26, 31.35], [0.97, 5.79, 31.16], [2.53, 7.32, 30.97], [0.97, 5.57, 28.99], [2.52, 7.08, 28.8], [-2.12, 8.62, 28.68], [2.53, 6.9, 26.59], [-0.57, 2.75, 26.49], [0.97, 4.23, 26.56], [-0.59, 1.67, 35.9], [-0.59, 8.75, 35.94], [-3.71, 4.61, 35.64], [-0.59, 8.6, 33.64], [0.97, 10.13, 33.53], [4.09, 6.02, 33.35], [0.97, 9.89, 31.35], [4.1, 5.79, 31.16], [0.97, 1.68, 30.97], [4.07, 5.53, 28.98], [0.97, 1.44, 28.83], [0.97, 8.63, 28.62], [0.96, 1.27, 26.73], [-2.17, 8.4, 26.44], [-0.59, 9.86, 26.23], [-2.15, 7.3, 35.9], [-2.15, 3.12, 35.94], [-0.59, 4.61, 35.64], [-2.15, 2.97, 33.64], [-0.59, 4.49, 33.53], [-2.15, 6.02, 33.35], [-0.59, 4.26, 31.35], [-2.15, 5.79, 31.16], [-0.59, 7.32, 30.97], [-2.12, 5.53, 28.97], [-0.58, 7.08, 28.79], [-0.62, 2.98, 28.69], [-0.58, 6.91, 26.58], [0.98, 8.42, 26.32], [-2.12, 4.22, 26.23]], "largest_force_eV_per_A": 0.052}, "notes_on_the_results": {"known_limit": "The crystals have begun to react or mix, which the values include, where atoms have lost at least half of their shortest bonds to their own crystal and are bonded to the other: 1 F of ZnF₂ (from Zn to Ta). Against measurements of liquid metals on crystals with a gap, this method's works of separation did worse than predicting no change. They are those of ideal, clean faces, and can be many times the measured ones, above all on diamond, SiC and nitrides."}, "run_times": ["structure search with the learned potential PET-MAD and D3 (129 atoms): 337 s on 16 vCPUs (AMD EPYC).", "r²SCAN+rVV10 potentials and edges of a bulk crystal in our DFT code (6 atoms): 5 s on 16 vCPUs (AMD EPYC).", "HSE06 band edges of a bulk crystal in our DFT code (6 atoms): 7 s on 16 vCPUs (AMD EPYC).", "r²SCAN+rVV10 relaxation of a slab in our DFT code, 3 runs (45 to 129 atoms): 23 to 302 s each on 16 vCPUs (AMD EPYC, Intel Xeon).", "r²SCAN+rVV10 single point of a slab in our DFT code (129 atoms): 189 s on 60 vCPUs (AMD EPYC).", "r²SCAN+rVV10 single point of a slab in our DFT code, 2 runs (45 to 84 atoms): 29 to 107 s each on 16 vCPUs (AMD EPYC)."]}